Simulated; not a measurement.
{"property": "cleavage with guests", "host": "Co", "host_structure": "hcp", "plane": "(0 0 0 1)", "guest": "In on Co sites", "coverage": "4.78 per nm², which is 1 in 4 of the plane's own cells", "series": ["The cleavage of hcp Co on (0 0 0 1), with guests on Co sites, 1 in 4 cells", "The cleavage of hcp Co on (0 0 0 1), with In on Co sites"], "definition": "The guests lie in an ordered sheet at the cut. The work of separation is the energy to part the crystal at a cut, per unit area, and so is the sum of the two new faces' energies. The rigid one moves the two sides apart with no atom relaxed, and the traction is its slope with the opening. The relaxed work's change for each guest is the guest's energy on the new face less that in the crystal, which is the segregation energy in Rice and Wang's theory of embrittlement. A negative one weakens the crystal. The number of guests is fixed, as in a fast fracture, and every cell is neutral. The relaxed work takes them from their lowest form in the crystal to their lowest on a face, and the rigid one parts the crystal as it has relaxed around them. The rigid values are those of one cut. The cut one layer further along, or one that leaves the guests on the other half, can be weaker. Other defects of the same atoms in the crystal, such as an interstitial guest beside a vacancy, weren't searched, and may be lower. The z axis is the plane's normal, so a slab's upper face is (0 0 0 1).", "method": "PBEsol in VASP 6.6.1 (a patched build), on 32 sites that are 15.9 Å thick, in a cell of 4.91 × 4.91 Å at 60°, with about 12.5 Å of vacuum once they're apart. The learned potential PET-OMat ranked the plane's cuts, of which PBEsol's lowest was taken, and searched the clean faces for a reconstruction in this cell. It then relaxed the guest from the faces' outermost Co sites, and from each sort of Co site in the crystal, in 22 relaxations. PBEsol relaxed the lowest forms, and every value and structure here is DFT's. In the crystal the plane's lattice and the cell's lean were held, and its height relaxed on the coarser mesh, so the traction at no opening isn't quite zero. The guest was given no moment of its own in its relaxations. Proposed forms in which a layer peels off, or a whole dense plane of a clean face slides onto other sites, were left out, since in a metastable crystal they begin another phase. The slab's middle, with 8 of its atoms, was held as in the crystal. The rest was relaxed on 36 k-points, and the energy is on 81 k-points, with Methfessel–Paxton smearing of 0.16 eV and, where its faces differ, a dipole correction. A relaxation had that only if the slab has a gap and its two vacuum levels differ by over 1 eV. The closed cell has the same points in the plane, and its cut was opened by lengthening its third vector, with fewer points along that as it opens, which can move the curve's tail by up to 3% of the work. All values are from plane waves to 600 eV and the PAW datasets Co_sv_GW and In_d_GW. Stresses were corrected for the basis's Pulay stress. The runs had collinear spin, from a ferromagnetic start. r²SCAN, RPBE and r²SCAN+rVV10 repeated the key energies, and the traction at PBEsol's peak, as single points on its structures, strained to their own lattices, but for r²SCAN+rVV10, which is on r²SCAN's. The other functionals had the starting moments of PBEsol's magnetic states, and tried no others. Bader's charges are from critic2. Neighbours are listed out to 2.98 Å, or to 1.22 times the nearest one's distance if that is more, and gaps are those on the k-mesh. There is no spin–orbit coupling, zero-point motion or temperature.", "known_errors": "On the cases calculated so far, the main method missed its check against published measurements, most of them taken from abstracts or at second hand: against solutes' measured enthalpies of segregation to elements' surfaces, the sign was right in 63 of 69. The size was off by 85% (0.33 eV) at the median of 30, and typically 1.7 times the measured one, and the order was right in 87% of the pairs whose measurements differ by over 30%. In a few tests, a finer k-mesh, a thicker slab or single points in a second code, our DFT code, moved a guest's change in the relaxed work by about 0.01 eV, or under 1% of its cell's work. A harder search of 9 random cases moved none by over 0.01 eV. Those forms are included, but a face, or a guest on a site, may have a lower one too. The changes in the rigid work and the traction depend far more on the guest's form, and on how it lies to the cut: with N in AlN, two equally low forms give the first as 0.0 and −1.0 eV. r²SCAN overstates ferromagnetic metals' moments, so PBEsol is the main method here.", "change_in_the_relaxed_work_eV_per_guest": {"PBEsol": -2.28, "r2SCAN": -2.37, "RPBE": -2.18, "r2SCAN+rVV10": -2.38}, "agreement_on_that_change": "The methods agree on the sign. They span 0.2 eV, or 9% of their mean size.", "change_in_the_relaxed_work_percent": {"PBEsol": -34.5, "r2SCAN": -41.1, "RPBE": -42.0, "r2SCAN+rVV10": -35.6}, "change_in_the_rigid_work_eV_per_guest": {"PBEsol": -1.26, "r2SCAN": -1.35, "RPBE": -1.21, "r2SCAN+rVV10": -1.37}, "change_in_the_peak_traction_percent": {"PBEsol": -16.3, "r2SCAN": -23.8, "RPBE": -20.2, "r2SCAN+rVV10": -22.6}, "agreement_on_the_traction's_change": "The methods agree on the sign. They span 7.5 percentage points, or 36% of their mean size.", "relaxed_work_of_separation_J_per_m2": {"with_guests": {"PBEsol": 3.32, "r2SCAN": 2.58, "RPBE": 2.2, "r2SCAN+rVV10": 3.27}, "clean": {"PBEsol": 5.07, "r2SCAN": 4.38, "RPBE": 3.8, "r2SCAN+rVV10": 5.07}}, "peak_traction_GPa": {"with_guests": {"PBEsol": 30.4, "r2SCAN": 26.5, "RPBE": 23.1, "r2SCAN+rVV10": 28.5}, "clean": {"PBEsol": 36.3, "r2SCAN": 34.7, "RPBE": 28.9, "r2SCAN+rVV10": 36.9}}, "cut": {"bonds_broken_in_the_cell": "12 Co–Co of 2.44 Å", "outermost_atoms": "4 Co on both faces", "gap_between_its_atomic_planes_ang": 1.98}, "perfect_crystal_PBEsol": {"space_group": "P6_3/mmc (194)", "conventional_cell_to_which_the_indices_refer": {"a_ang": 2.457, "c_ang": 3.969, "gamma": 120.0}, "atoms": [{"element": "Co", "neighbours_ang": "6 Co at 2.439, 6 Co at 2.457", "bader_charge_e": 0.0, "moment_muB": 1.64}]}, "guest_in_the_crystal_PBEsol": {"distance_from_the_cut's_middle_ang": 1.07, "neighbours_ang": "6 Co at 2.457, 6 Co at 2.585", "bader_charge_e": 0.36, "moment_muB": -0.09, "expansion_along_the_normal_ang": 0.23, "starts_on_the_coarser_mesh": [{"start": "one of the search's", "ended": "as the one given"}], "structure": {"cell_ang": [[4.915, 0.0, 0.0], [2.457, 4.256, 0.0], [0.0, 0.0, 16.108]], "atoms_ang": ["Co -1.229 -0.735 1.137", "Co -1.229 0.709 3.086", "Co -1.229 -0.711 5.063", "Co -1.229 0.709 7.047", "Co -1.229 -0.711 9.031", "Co -1.229 0.709 11.008", "Co -1.229 -0.735 12.957", "Co 0.023 1.432 1.137", "Co -0.005 2.840 3.071", "Co 0.002 1.420 5.063", "Co -0.001 2.838 7.047", "Co 0.002 1.420 9.031", "Co -0.005 2.840 11.023", "Co 0.023 1.432 12.957", "Co 0.011 2.831 15.101", "Co 1.229 -0.709 1.010", "Co 1.229 0.704 3.071", "Co 1.229 -0.709 5.075", "Co 1.229 0.709 7.047", "Co 1.229 -0.709 9.020", "Co 1.229 0.704 11.023", "Co 1.229 -0.709 13.084", "Co 1.229 0.722 15.101", "Co 2.435 1.432 1.137", "Co 2.462 2.840 3.071", "Co 2.456 1.420 5.063", "Co 2.458 2.838 7.047", "Co 2.456 1.420 9.031", "Co 2.462 2.840 11.023", "Co 2.435 1.432 12.957", "Co 2.446 2.831 15.101", "In -1.229 0.709 15.101"]}}, "guest_on_a_face_PBEsol": {"face": "upper", "height_over_the_host's_outermost_atom_ang": 0.88, "neighbours_ang": "6 Co at 2.609, 3 Co at 3.108", "bader_charge_e": 0.3, "moment_muB": -0.08, "work_function_eV": {"upper_face": 4.4, "lower_face": 5.15}, "moment_muB_per_cell": 49.0, "starts_on_the_coarser_mesh": [{"start": "one of the search's", "ended": "as the one given"}], "structure": {"cell_ang": [[4.915, 0.0, 0.0], [2.457, 4.256, 0.0], [0.0, 0.0, 26.4]], "atoms_ang": ["Co -1.229 -0.709 6.298", "Co -1.229 0.709 8.228", "Co -1.229 -0.708 10.235", "Co -1.229 0.709 12.203", "Co -1.229 -0.709 14.188", "Co -1.229 0.709 16.147", "Co -1.229 -0.687 18.153", "Co 0.000 1.419 6.298", "Co -0.001 2.838 8.225", "Co -0.001 1.418 10.235", "Co 0.000 2.837 12.203", "Co 0.000 1.419 14.188", "Co 0.009 2.832 16.175", "Co -0.019 1.408 18.153", "Co -0.007 2.841 20.054", "Co 1.229 -0.709 6.299", "Co 1.229 0.709 8.225", "Co 1.229 -0.709 10.235", "Co 1.229 0.709 12.203", "Co 1.229 -0.709 14.188", "Co 1.229 0.720 16.175", "Co 1.229 -0.709 18.129", "Co 1.229 0.702 20.054", "Co 2.457 1.419 6.298", "Co 2.458 2.838 8.225", "Co 2.458 1.418 10.235", "Co 2.457 2.837 12.203", "Co 2.457 1.419 14.188", "Co 2.448 2.832 16.175", "Co 2.476 1.408 18.153", "Co 2.464 2.841 20.054", "In -1.229 0.709 20.930"]}}, "clean_slab_PBEsol": {"work_function_eV": 5.13, "moment_muB_per_cell": 51.3, "largest_move_from_the_crystal's_sites_ang": 0.04}, "rigid_opening_with_guests_PBEsol": {"columns": ["opening_ang", "energy_J_per_m2", "traction_GPa", "largest_moment_muB"], "rows": ["0 | 0.0 | 0.54 | 1.65", "0.25 | 0.366 | 24.4 | 1.69", "0.45 | 0.923 | 30.1 | 1.73", "0.53 | 1.164 | 30.4 | 1.74", "0.65 | 1.525 | 29.6 | 1.75", "0.9 | 2.209 | 24.8 | 1.77", "1.4 | 3.187 | 14.3 | 1.78", "2.2 | 3.903 | 4.71 | 1.78", "apart | 4.18 | – | 1.79"]}, "rigid_opening_clean_PBEsol": {"columns": ["opening_ang", "energy_J_per_m2", "traction_GPa", "largest_moment_muB"], "rows": ["0 | 0.0 | -0.28 | 1.64", "0.25 | 0.416 | 28.7 | 1.7", "0.45 | 1.076 | 35.7 | 1.74", "0.54 | 1.403 | 36.3 | 1.75", "0.65 | 1.801 | 35.6 | 1.76", "0.9 | 2.638 | 30.7 | 1.77", "1.4 | 3.866 | 18.5 | 1.77", "2.2 | 4.782 | 6.15 | 1.76", "apart | 5.146 | – | 1.75"]}, "run_times": ["PBEsol relaxation of the crystal, in VASP (2 atoms): 621 s on 16 vCPUs (AMD EPYC).", "a search of cuts and their faces on the learned potential PET-OMat (8 atoms): 59 s on 16 vCPUs (Intel Xeon).", "PBEsol relaxation of a slab, in VASP (8 atoms): 302 s on 16 vCPUs (AMD EPYC).", "PBEsol relaxation of a slab, from a shake, in VASP (8 atoms): 1,439 s on 16 vCPUs (AMD EPYC).", "a search of faces in a wider cell on the learned potential PET-OMat (32 atoms): 174 s on 16 vCPUs (AMD EPYC).", "PBEsol relaxation of a slab, in VASP, 2 runs (32 atoms): 1,550 to 4,161 s each on 32 vCPUs (AMD EPYC).", "PBEsol relaxation of a slab, from a shake, in VASP (32 atoms): 11,668 s on 32 vCPUs (AMD EPYC).", "a search of a guest's sites on the learned potential PET-OMat (32 atoms): 56 s on 16 vCPUs (Intel Xeon).", "PBEsol single point of the closed cell, in VASP, 3 runs (32 atoms): 987 to 1,947 s each on 32 vCPUs (AMD EPYC, Intel Xeon).", "PBEsol single point of a slab, in VASP, 4 runs (32 atoms): 1,635 to 2,838 s each on 32 vCPUs (AMD EPYC).", "PBEsol single point of a partly opened cut, in VASP, 14 runs (32 atoms): 1,065 to 2,572 s each on 32 vCPUs (AMD EPYC, Intel Xeon).", "r²SCAN relaxation of the crystal, in VASP (2 atoms): 538 s on 16 vCPUs (AMD EPYC).", "r²SCAN single point of the closed cell, in VASP, 2 runs (32 atoms): 1,432 to 2,886 s each on 32 vCPUs (AMD EPYC).", "r²SCAN single point of a slab, in VASP, 4 runs (32 atoms): 1,884 to 3,120 s each on 32 vCPUs (AMD EPYC, Intel Xeon).", "r²SCAN single point of a partly opened cut, in VASP, 2 runs (32 atoms): 2,935 to 3,406 s each on 32 vCPUs (AMD EPYC).", "RPBE relaxation of the crystal, in VASP (2 atoms): 219 s on 16 vCPUs (AMD EPYC).", "RPBE single point of the closed cell, in VASP, 2 runs (32 atoms): 1,086 to 1,320 s each on 32 vCPUs (AMD EPYC).", "RPBE single point of a slab, in VASP, 4 runs (32 atoms): 1,266 to 2,840 s each on 32 vCPUs (AMD EPYC, Intel Xeon).", "RPBE single point of a partly opened cut, in VASP, 2 runs (32 atoms): 1,412 to 2,381 s each on 32 vCPUs (Intel Xeon).", "r²SCAN+rVV10 single point of the closed cell, in VASP, 2 runs (32 atoms): 2,152 to 3,007 s each on 32 vCPUs (AMD EPYC, Intel Xeon).", "r²SCAN+rVV10 single point of a slab, in VASP, 4 runs (32 atoms): 2,270 to 4,383 s each on 32 vCPUs (AMD EPYC, Intel Xeon).", "r²SCAN+rVV10 single point of a partly opened cut, in VASP, 2 runs (32 atoms): 2,656 to 3,358 s each on 32 vCPUs (AMD EPYC, Intel Xeon).", "PBEsol relaxation of the crystal with its guest, in VASP (32 atoms): 3,409 s on 32 vCPUs (AMD EPYC)."]}